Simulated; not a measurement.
{"series": "Ordered monolayers: R = butyl; bare β-Mo₂N(001), with an N-rich top layer; 3.69 molecules per nm²", "what_changes": "the head", "about": "These values are gathered from the members' own records, and the series may have further members that aren't given here. A pair of members is compared in the methods that have both. The methods disagree on it if two put it in opposite orders, each by more than any stated margin, and it's otherwise too close to tell if one is within that margin. Signs are counted likewise. A percentage is null where the mean size is within the margin. Agreement between methods doesn't show that they're right.", "quantities": [{"quantity": "the energy of the equation, per molecule, in eV", "methods_and_checks": ["Plane-wave PAW DFT in VASP 6.6.1, at 0 K with no vibrations. rev-vdW-DF2 relaxed the structures, and r²SCAN+rVV10, optB88-vdW and BEEF-vdW are single points on those. These calculations missed our marks against measured monolayers, as their changes of work function are off by 69 to 87%, mostly too negative, and their energies are unchecked. A second, harder search of 55 random layers found a packing over 0.1 eV lower for 3 of them, by up to 0.3 eV (16%). It moved their changes of work function, which depend strongly on the packing, by about 0.14 eV (12%) on average, and by up to 1.6 eV."], "members": [{"member": "R–COOH → RCOO* + ½ H₂", "rev-vdW-DF2": -2.5, "r²SCAN+rVV10": -2.75, "optB88-vdW": -2.73, "BEEF-vdW": -2.07}, {"member": "R–NH₂ → RNH₂*", "rev-vdW-DF2": -1.38, "r²SCAN+rVV10": -1.52, "optB88-vdW": -1.5, "BEEF-vdW": -0.92}, {"member": "R–PO(OH)₂ → RPO₃H* + ½ H₂", "rev-vdW-DF2": -3.08, "r²SCAN+rVV10": -3.37, "optB88-vdW": -3.32, "BEEF-vdW": -2.55}, {"member": "R–SH → RS* + ½ H₂", "rev-vdW-DF2": -1.91, "r²SCAN+rVV10": -2.04, "optB88-vdW": -2.02, "BEEF-vdW": -1.44}], "agreement": {"margin": 0.1, "all methods": {"on_each_member's_sign": {"agree": 4, "disagree": 0}, "on_each_pair's_order": {"agree": 6, "disagree": 0}}, "r²SCAN+rVV10 against rev-vdW-DF2": {"on_each_member's_sign": {"agree": 4, "disagree": 0}, "on_each_pair's_order": {"agree": 6, "disagree": 0}, "mean_difference": -0.203, "mean_absolute_difference_as_percent_of_the_mean_size": 9.1, "mean_absolute_difference_in_changes_between_members_as_percent_of_their_mean_size": 10.4}, "optB88-vdW against rev-vdW-DF2": {"on_each_member's_sign": {"agree": 4, "disagree": 0}, "on_each_pair's_order": {"agree": 6, "disagree": 0}, "mean_difference": -0.175, "mean_absolute_difference_as_percent_of_the_mean_size": 7.9, "mean_absolute_difference_in_changes_between_members_as_percent_of_their_mean_size": 8.8}, "BEEF-vdW against rev-vdW-DF2": {"on_each_member's_sign": {"agree": 4, "disagree": 0}, "on_each_pair's_order": {"agree": 6, "disagree": 0}, "mean_difference": 0.473, "mean_absolute_difference_as_percent_of_the_mean_size": 21.3, "mean_absolute_difference_in_changes_between_members_as_percent_of_their_mean_size": 5.4}}}, {"quantity": "the change of work function, in eV", "methods_and_checks": ["Plane-wave PAW DFT in VASP 6.6.1, at 0 K with no vibrations. rev-vdW-DF2 relaxed the structures, and r²SCAN+rVV10, optB88-vdW and BEEF-vdW are single points on those. These calculations missed our marks against measured monolayers, as their changes of work function are off by 69 to 87%, mostly too negative, and their energies are unchecked. A second, harder search of 55 random layers found a packing over 0.1 eV lower for 3 of them, by up to 0.3 eV (16%). It moved their changes of work function, which depend strongly on the packing, by about 0.14 eV (12%) on average, and by up to 1.6 eV."], "members": [{"member": "R–COOH → RCOO* + ½ H₂", "rev-vdW-DF2": -0.61, "r²SCAN+rVV10": -0.42, "optB88-vdW": -0.55, "BEEF-vdW": -0.43}, {"member": "R–NH₂ → RNH₂*", "rev-vdW-DF2": -2.06, "r²SCAN+rVV10": -2.02, "optB88-vdW": -2.07, "BEEF-vdW": -1.99}, {"member": "R–PO(OH)₂ → RPO₃H* + ½ H₂", "rev-vdW-DF2": -0.32, "r²SCAN+rVV10": -0.1, "optB88-vdW": -0.26, "BEEF-vdW": -0.14}, {"member": "R–SH → RS* + ½ H₂", "r²SCAN+rVV10": -0.05, "BEEF-vdW": -0.1}]}]}